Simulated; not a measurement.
{"material": "amorphous Ge₂₁Se₆₄.₈S₁₄.₂", "family": "chalcogenide glasses", "design": {"Ge": 21, "As": 0, "Sb": 0, "Si": 0, "Ga": 0, "chalcogens": {"Se": 82, "S": 18}}, "nominal_atomic_percent": {"Ge": 21, "Se": 64.78, "S": 14.22}, "method": "One small cell of this glass, which a learned potential quenched from the melt. r²SCAN-D3 in the DFT code relaxed the atoms without spin, in a cell whose volume the potential had set, and HSE06 was run on the result. A gap lies between a cell's highest filled and lowest empty levels at Γ. The gap without tail states leaves about four orbitals per hundred atoms out of each band. The formation energy is from the elements' crystals, with no correction. The quench is many orders of magnitude faster than any real melt's, and the glass has no hydrogen or pores, so a deposited film may be denser or lighter. This composition may crystallise or unmix when it is really melted. In tests r²SCAN-D3 lowered the potential's resting cells by 20 to 75 meV/atom, so the potential's structures are approximate.", "check_against_measurements": "None of these values has been checked against measurements.", "atoms_in_the_cell": {"Ge": 17, "S": 11, "Se": 52}, "shows_crystalline_order": false, "formation_energy_ev_per_atom": -0.103, "r2scan_gap_ev": 1.13, "r2scan_gap_without_tail_states_ev": 1.602, "hse06_gap_ev": 1.707, "hse06_gap_without_tail_states_ev": 2.219, "relaxation": {"converged": true, "steps": 15, "energy_change_ev": -2.57, "largest_force_left_ev_per_angstrom": 0.055}, "structure_from_the_learned_potential": {"cubic_cell_side_angstrom": 13.682, "positions_angstrom": {"Ge": [[9.696, 6.758, 11.52], [13.465, 5.488, 2.887], [6.08, 13.164, 10.945], [5.066, 3.443, 1.091], [7.877, 9.579, 5.227], [11.843, 0.634, 13.51], [1.032, 12.339, 1.086], [10.408, 11.267, 4.662], [5.79, 2.678, 3.919], [9.06, 1.015, 4.034], [2.522, 13.108, 11.495], [9.735, 13.22, 10.707], [0.44, 11.337, 4.518], [10.685, 3.655, 2.073], [11.343, 6.998, 0.728], [0.032, 0.954, 10.487], [6.202, 6.304, 11.729]], "S": [[13.281, 7.388, 1.743], [2.617, 13.535, 0.017], [4.077, 2.082, 2.569], [11.643, 6.117, 12.391], [3.937, 5.346, 0.661], [9.045, 1.665, 10.922], [4.603, 5.093, 10.715], [12.282, 5.477, 4.786], [0.267, 10.489, 0.052], [12.98, 2.094, 12.276], [1.945, 5.355, 3.47]], "Se": [[2.39, 13.364, 6.452], [1.594, 7.806, 11.869], [7.059, 3.865, 2.301], [12.264, 7.072, 9.14], [4.583, 8.404, 9.288], [4.572, 9.705, 4.652], [4.38, 6.13, 8.776], [1.158, 4.421, 8.503], [8.16, 4.967, 11.712], [12.987, 3.627, 1.568], [1.582, 3.213, 6.51], [9.929, 7.239, 9.194], [9.675, 5.8, 1.884], [12.977, 0.096, 1.839], [8.931, 0.111, 1.864], [5.562, 6.775, 0.326], [6.535, 8.41, 10.667], [10.128, 3.108, 4.298], [1.04, 9.901, 6.36], [2.207, 9.489, 13.378], [0.215, 13.489, 5.503], [12.56, 4.321, 8.715], [4.251, 11.645, 10.781], [9.783, 1.968, 0.487], [6.221, 0.408, 13.14], [11.122, 12.915, 8.778], [12.201, 1.373, 8.69], [5.055, 7.392, 4.625], [2.358, 1.458, 10.234], [5.806, 1.201, 9.299], [12.226, 10.417, 3.396], [10.527, 9.206, 0.497], [13.36, 7.209, 5.659], [6.0, 10.442, 6.378], [7.9, 11.733, 10.436], [12.801, 9.378, 9.766], [1.977, 6.928, 5.012], [6.88, 0.87, 5.012], [5.048, 4.237, 5.576], [5.397, 2.547, 12.592], [2.285, 11.388, 7.705], [3.828, 2.657, 6.851], [7.433, 7.336, 4.544], [10.898, 12.358, 12.597], [10.64, 13.508, 5.371], [9.873, 9.815, 6.487], [1.439, 9.037, 9.866], [8.411, 10.999, 3.394], [8.05, 1.883, 8.962], [8.824, 8.708, 12.59], [0.366, 12.327, 10.847], [2.227, 11.479, 2.967]]}}, "structure_relaxed_by_dft": {"cubic_cell_side_angstrom": 13.682, "positions_angstrom": {"Ge": [[9.416, 6.683, 11.68], [13.649, 5.519, 2.943], [6.132, 13.138, 10.643], [4.962, 3.023, 1.092], [7.832, 9.783, 5.296], [11.749, 0.573, 13.272], [1.078, 12.291, 1.04], [10.407, 11.403, 4.88], [5.816, 2.58, 3.947], [9.075, 0.991, 4.155], [2.491, 13.306, 11.63], [9.841, 13.062, 10.166], [0.42, 11.588, 4.627], [10.77, 3.671, 2.304], [11.386, 6.931, 0.668], [0.071, 1.099, 10.451], [5.918, 6.152, 11.774]], "S": [[13.36, 7.258, 1.594], [2.835, 13.343, 0.163], [4.039, 1.859, 2.778], [11.414, 5.913, 12.357], [3.656, 4.704, 0.31], [9.277, 1.574, 10.138], [4.329, 5.134, 10.551], [12.664, 5.499, 4.941], [0.352, 10.442, 0.048], [12.54, 2.201, 12.04], [2.126, 5.648, 3.438]], "Se": [[2.594, 13.231, 6.418], [1.487, 7.593, 12.251], [6.919, 3.756, 2.205], [11.84, 7.413, 8.89], [4.746, 8.2, 9.126], [4.603, 9.888, 4.558], [4.997, 5.952, 8.603], [1.404, 4.749, 8.56], [7.904, 4.85, 11.746], [13.095, 3.42, 2.019], [1.754, 3.901, 6.393], [9.628, 7.712, 9.514], [9.834, 5.804, 2.068], [12.864, 13.62, 1.576], [8.966, 0.206, 1.911], [5.023, 6.429, 0.304], [6.415, 8.317, 10.819], [9.75, 3.245, 4.389], [0.914, 10.035, 6.372], [2.284, 9.267, 13.612], [0.367, 13.67, 5.801], [12.864, 4.031, 8.951], [4.105, 11.858, 10.614], [9.878, 2.025, 0.641], [6.677, 0.23, 12.832], [11.477, 12.352, 8.774], [12.715, 1.739, 8.446], [4.979, 7.599, 4.861], [2.342, 1.799, 10.684], [5.821, 1.323, 9.184], [12.226, 10.594, 3.607], [10.597, 9.12, 0.319], [13.58, 7.307, 5.865], [5.908, 10.7, 6.328], [7.85, 11.682, 9.955], [12.941, 9.367, 9.759], [1.86, 7.613, 4.422], [6.878, 0.707, 4.992], [5.352, 4.113, 5.696], [5.337, 2.175, 12.606], [2.34, 11.343, 7.797], [3.731, 2.715, 6.726], [7.341, 7.61, 4.44], [10.385, 12.543, 12.506], [10.649, 13.658, 5.588], [9.74, 10.02, 6.682], [1.392, 8.503, 10.067], [8.597, 11.079, 3.392], [8.028, 1.462, 8.343], [8.541, 8.245, 13.3], [0.312, 12.519, 11.072], [2.191, 11.742, 3.052]]}}, "run_times": ["a learned potential's quench at 0.5 K/ps in LAMMPS, 4 melts to a run, 4 runs (400 to 401 atoms): 4,035 to 5,575 s each on 4 vCPUs (AMD EPYC, Intel Xeon).", "a learned potential's quench of 6 small cells in LAMMPS (80 atoms): 322 s on 4 vCPUs (AMD EPYC).", "r²SCAN-D3 relaxation, 6 runs (80 to 82 atoms): 131 to 440 s each on 16 vCPUs (AMD EPYC, Intel Xeon).", "r²SCAN-D3 single point, 6 runs (80 to 82 atoms): 9 to 19 s each on 16 vCPUs (AMD EPYC, Intel Xeon).", "HSE06 single point, 6 runs (80 to 82 atoms): 40 to 72 s each on 16 vCPUs (AMD EPYC, Intel Xeon)."]}